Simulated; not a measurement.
{"formula": "Fr2Cu2TiS4", "space_group": "P4_2/mcm", "property": "relaxed structure and formation energy", "method": {"name": "r²SCAN+rVV10", "program": "dft", "known_error": "On compounds with a large volume per atom in our tests, it missed measured formation enthalpies by 0.06 eV per atom and volumes by 1.7% on average."}, "notes": ["A learned potential took the relaxation's first steps, and DFT finished it. No distortion of lower symmetry was looked for, except any that an order of spins or orbitals brings, so the crystal may be unstable against one.", "The values with spin–orbit coupling rest on a further run, with no atom moved. All the others leave it out.", "The hull is built from a list of measured and predicted phases of these elements, in the same method. Most of those were relaxed by a learned potential and then loosely by DFT, which in a few left the potential's cell as it was.", "Our list of phases has no other structure of this formula, so none was compared.", "Nearly all the compounds of Fr from which the hull is built are copies of like elements' compounds, so a missing competing phase is likelier than usual.", "Francium has no stable isotope, so this crystal is radioactive.", "r²SCAN+rVV10 puts Cu's and Ag's filled d levels too high, so such a compound's gap is typically 0.6 to 1.1 eV too narrow, and can close."], "values": {"formation_energy_eV_per_atom": -1.23, "energy_above_hull_meV_per_atom": 0, "band_gap_eV": 1.76, "gap_is_direct": false, "least_direct_gap_eV": 2.01, "density_g_per_cm3": 5.54, "volume_Å3_per_atom": 24.95, "magnetic_order": "none", "formation_energy_with_spin_orbit_eV_per_atom": -1.232, "band_gap_with_spin_orbit_eV": 1.75, "least_direct_gap_with_spin_orbit_eV": 1.99, "dimensions_of_bonding": 3, "is_polar": false, "nearest_neighbours_Å": {"Ti–S": 2.27, "Cu–S": 2.35, "Fr–S": 3.62}, "neighbours": {"Fr": "8 S (4 at 3.62 and 4 at 3.64 Å) [FrS₈ cube]", "Cu": "4 S at 2.35 Å and 2 Ti at 2.83 Å [CuS₄ tetrahedron, angles 102 to 116°]", "Ti": "4 S at 2.27 Å and 4 Cu at 2.83 Å [TiS₄ tetrahedron, angles 107 to 114°]", "S": "1 Ti at 2.27 Å, 2 Cu at 2.35 Å and 4 Fr (2 at 3.62 and 2 at 3.64 Å)"}, "shortest_distances_of_other_pairs_Å": {"Fr–Fr": 3.85, "Cu–Cu": 4.0}, "lowest_mixture_of_other_formulas": [{"formula": "Fr2TiS3", "space_group": "Cmcm", "share_of_atoms": 0.444, "formation_energy_eV_per_atom": -1.61, "structure_is_by_analogy": true}, {"formula": "FrCu3TiS4", "space_group": "P2_1/m", "share_of_atoms": 0.333, "formation_energy_eV_per_atom": -0.98, "structure_is_by_analogy": true}, {"formula": "FrCu2S2", "space_group": "I4/mmm", "share_of_atoms": 0.185, "formation_energy_eV_per_atom": -0.689, "structure_is_by_analogy": true}, {"formula": "Cu", "share_of_atoms": 0.037}], "energy_above_that_mixture_meV_per_atom": -60}, "structure": {"cell": {"a": 5.654, "c": 14.046}, "sites": [["Fr", "4i", 0.2594, 0.2594, 0], ["Cu", "4e", 0, 0.5, 0.25], ["Ti", "2b", 0, 0, 0.25], ["S", "8o", 0.2384, 0.2384, 0.3384]], "relaxed_in": "r²SCAN+rVV10", "before_relaxation": {"source": "a guess, made by putting other elements into another crystal's structure, with its cell estimated from like compounds, by learned potentials and a fit to DFT's volumes", "space_group": "P4_2/mcm", "cell": {"a": 5.748, "c": 14.023}, "sites": [["Fr", "4i", 0.2616, 0.2616, 0], ["Cu", "4e", 0, 0.5, 0.25], ["Ti", "2b", 0, 0, 0.25], ["S", "8o", 0.2369, 0.2369, 0.3393]]}}, "notes_on_the_results": {"notes": ["Through its 4 S, Cu shares edges with 2 Ti, and corners with 4 Cu (Cu–S–Cu 116°). Through its 4 S, Ti shares edges with 4 Cu. That count leaves out Fr.", "The formation energy is relative to bcc Fr (a calculated form, as the solid has never been made), fcc Cu, ω-Ti (lower in r²SCAN+rVV10 than its usual form) and orthorhombic S₈.", "The relaxed crystal is itself among the listed phases, one built by analogy with a form of Cs₂Cu₂TiS₄.", "No moments survive from a start with parallel spins.", "The band gap is indirect, from M to Γ. The least direct gap lies at Γ."]}, "run_times": {"relaxation_and_ground_state": ["The learned potential PET-MAD, first guess at the structure, which DFT may not use (18 atoms): 17 s on 4 vCPUs (AMD EPYC).", "r²SCAN+rVV10 single point, 3 runs (18 atoms): from 89 s (18 k-points, spin-polarised) to 2.3 min (16 k-points) on 4 vCPUs (Intel Xeon), summing to 5.5 min.", "r²SCAN+rVV10 relaxation (18 atoms, 18 k-points, 5 steps): 3.2 min on 4 vCPUs (Intel Xeon).", "r²SCAN+rVV10 single point with band energies (18 atoms, 18 k-points, bands at 25 k-points): 19 s on 16 vCPUs (Intel Xeon).", "r²SCAN+rVV10 single point with band energies (18 atoms, 18 k-points, bands at 6 k-points): 76 s on 4 vCPUs (Intel Xeon).", "r²SCAN+rVV10+SOC single point with band energies (18 atoms, 16 k-points, bands at 10 k-points): 2.6 min on 16 vCPUs (Intel Xeon).", "Together these used 89 vCPU-minutes."]}}